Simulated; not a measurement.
{"property": "wetting of a surface by a metal: the energies of its first pseudomorphic layers", "metal": "Pt", "substrate": "Au(111)", "series": ["Whole layers on Au(111), by the metal", "Whole layers of Pt, by the substrate"], "slab": "The slab was cut from the bulk crystal, and its lowest 2 atoms are held. Its cell has 8 atoms.", "method": "Plane-wave PAW DFT, with a dipole correction, a 17×17 k-mesh and 0.15 eV of Gaussian smearing, from which the energies are extrapolated to none. r²SCAN+rVV10 (cutoff 570 eV) chose the structures. PBEsol (420 eV), rev-vdW-DF2 (420 eV) and RPBE (420 eV) relaxed those again wherever they give a value, with no wider search. Each of these has its own lattice constant. In the DFT code each final energy had a search for lower electronic states with collinear spins, which doesn't try every magnetic order. There is no spin–orbit, zero-point or thermal term, and no vibrations were calculated. The free atom is in each method's lowest state, which needn't be the real atom's.", "search": "Each layer has one atom in the face's smallest cell. It was relaxed from each deep hollow of the best stack so far. Each method then relaxed the best again from a shifted start with no symmetry, while the other places may be saddles. The buried layer began as the first, with its atom and the substrate's top one swapped. The face's smallest cell allows nothing with a longer period, such as a slightly denser or looser layer, a dislocation, a ripple, or an alloy or antiferromagnetic order within a layer, any of which could lie lower. The clean face is unreconstructed too, which favours wetting where the real one reconstructs.", "definitions": "A layer's energy is the best stack's with it less the best without it, for each atom, over the unstrained bulk metal. If the first is negative, a whole layer is lower than large islands on this bare surface, so the metal wets it in equilibrium. If it's positive, this pseudomorphic layer alone doesn't wet.", "known_errors": "This method missed our own mark against measurements. In r²SCAN+rVV10 the first layer's sign gave the observed growth in 29 of 35 pairs, and wrongly said 'wets' in 1 and 'does not wet' in 5, while guessing that metals alone are wetted gets 29. Most of the latter misses are cobalt's. Real growth needn't be in equilibrium, and no nitride or carbide was among those pairs. On twelve of their own faces, metals' layers, which should be zero, were within 0.04 eV of it (about 1% of their cohesive energies). The smallest cell can hold a layer that isn't stable. Growing a stack layer by layer can miss a lower one. ", "doubts": ["Some of these results are doubtful; see the notes after them."], "layers'_energies_over_the_bulk_metal_eV": {"layer 1": {"r²SCAN+rVV10": 0.46, "PBEsol": 0.46, "rev-vdW-DF2": 0.46, "RPBE": 0.47}, "layer 2": {"r²SCAN+rVV10": 0.24, "PBEsol": 0.23, "rev-vdW-DF2": 0.23, "RPBE": 0.23}, "layer 3": {"r²SCAN+rVV10": 0.0, "PBEsol": 0.01, "rev-vdW-DF2": 0.01, "RPBE": 0.02}}, "agreement_on_the_sign": {"layer 1": "all 4 methods agree", "layer 2": "all 4 methods agree", "layer 3": "too close to tell, as a value is within 0.04 eV of zero"}, "first_layer's_change_of_the_surface_energy_J_per_m2": {"r²SCAN+rVV10": 1.02, "PBEsol": 1.03, "rev-vdW-DF2": 0.99, "RPBE": 0.98}, "first_layer's_binding_against_free_atoms_eV": {"r²SCAN+rVV10": 5.65, "PBEsol": 5.95, "rev-vdW-DF2": 5.44, "RPBE": 4.36}, "first_layer_buried_under_the_substrate's_top_layer_over_lying_on_it_eV": {"r²SCAN+rVV10": -0.31, "PBEsol": -0.31, "rev-vdW-DF2": -0.31, "RPBE": -0.3}, "free_atom's_unpaired_electrons": {"r²SCAN+rVV10": 2.0, "PBEsol": 2.0, "rev-vdW-DF2": 2.0, "RPBE": 2.0}, "bulk_metal_cohesive_energy_eV": {"r²SCAN+rVV10": 6.11, "PBEsol": 6.41, "rev-vdW-DF2": 5.9, "RPBE": 4.83}, "in_r²SCAN+rVV10": {"surface_cell_ang": [[2.9, 0.0], [1.45, 2.511]], "bulk_metal": "fcc, with a = 3.926 Å", "principal_strains_of_the_layers_percent": {"against its own fcc (111)": [4.5, 4.5]}, "clean_slab": {"work_function_eV": 5.26}, "with 1 layer": {"neighbours_beneath_from_the_first_layer_up": ["3 Au at 2.82 Å, and straight above Au at a depth of 6.98 Å"], "top_layer's_other_places_over_this_one_eV": {"3 Au at 2.84 Å, and straight above Au at a depth of 4.65 Å": 0.03}, "bader_charges_from_the_first_layer_up_e": [-0.08], "Hirshfeld_moments_from_the_first_layer_up_muB": [0.0], "top_layer's_d_band_centre_within_-10_to_8_eV_of_the_Fermi_level_eV": -1.82, "work_function_eV": 5.87, "atoms_ang": ["Au 1.450 0.837 2.000", "Au 2.900 1.674 4.368", "Au 0.000 0.001 6.729", "Au 1.450 0.839 9.102", "Au 2.900 1.676 11.476", "Au 0.000 0.001 13.851", "Au 1.450 0.837 16.215", "Au 2.900 1.674 18.558", "Pt 4.349 2.510 20.827"]}, "with 2 layers": {"neighbours_beneath_from_the_first_layer_up": ["3 Au at 2.82 Å, and straight above Au at a depth of 6.98 Å", "3 Pt at 2.74 Å, and straight above Au at a depth of 6.78 Å"], "top_layer's_other_places_over_this_one_eV": {"3 Pt at 2.75 Å, and straight above Au at a depth of 4.47 Å": 0.07}, "bader_charges_from_the_first_layer_up_e": [0.02, -0.04], "Hirshfeld_moments_from_the_first_layer_up_muB": [0.35, 0.39], "top_layer's_d_band_centre_within_-10_to_8_eV_of_the_Fermi_level_eV": -2.14, "work_function_eV": 5.77, "atoms_ang": ["Au 1.450 0.837 2.000", "Au 2.900 1.674 4.368", "Au -0.001 -0.002 6.728", "Au 1.448 0.832 9.102", "Au 2.897 1.666 11.473", "Au -0.004 -0.011 13.849", "Au 1.445 0.824 16.219", "Au 2.894 1.659 18.565", "Pt 4.344 2.495 20.829", "Pt 5.793 3.332 23.000"]}, "with 3 layers": {"neighbours_beneath_from_the_first_layer_up": ["3 Au at 2.82 Å, and straight above Au at a depth of 6.99 Å", "3 Pt at 2.72 Å, and straight above Au at a depth of 6.77 Å", "3 Pt at 2.74 Å, and straight above Au at a depth of 6.58 Å"], "top_layer's_other_places_over_this_one_eV": {"3 Pt at 2.75 Å, and straight above Pt at a depth of 4.34 Å": 0.1}, "bader_charges_from_the_first_layer_up_e": [-0.02, 0.08, -0.07], "Hirshfeld_moments_from_the_first_layer_up_muB": [0.26, 0.5, 0.39], "top_layer's_d_band_centre_within_-10_to_8_eV_of_the_Fermi_level_eV": -2.15, "work_function_eV": 5.67, "atoms_ang": ["Au 1.450 0.837 2.000", "Au 2.900 1.674 4.368", "Au -0.001 -0.002 6.728", "Au 1.448 0.832 9.102", "Au 2.897 1.666 11.475", "Au -0.004 -0.011 13.851", "Au 1.445 0.824 16.218", "Au 2.894 1.659 18.574", "Pt 4.344 2.495 20.844", "Pt 5.794 3.332 22.986", "Pt 7.243 4.169 25.154"]}, "with the buried layer": {"top_atoms_ang": ["Au 0.000 0.000 13.848", "Au 1.450 0.838 16.189", "Pt 2.900 1.676 18.464", "Au 4.349 2.514 20.765"]}}, "notes_on_the_results": {"doubts": ["The program questioned the state or energy of the free atom in PBEsol (fractionally_occupied_shell) and the free atom in rev-vdW-DF2 (fractionally_occupied_shell)."]}, "run_times": ["r²SCAN+rVV10 relaxation of a bulk metal in the DFT code, 2 runs (1 atoms): 8 to 10 s each on 8 vCPUs (AMD EPYC).", "r²SCAN+rVV10 relaxation of a clean slab (8 atoms): 70 s on 16 vCPUs (AMD EPYC).", "r²SCAN+rVV10 relaxation of whole layers, with the search for lower states, in the DFT code, 8 runs (9 to 11 atoms): 176 to 1,329 s each on 8 vCPUs (AMD EPYC).", "r²SCAN+rVV10 relaxation of whole layers from a shifted start, with no symmetry, in the DFT code, 4 runs (9 to 11 atoms): 69 to 422 s each on 8 vCPUs (AMD EPYC).", "PBEsol relaxation of a bulk metal in the DFT code, 2 runs (1 atoms): 7 s each on 8 vCPUs (AMD EPYC).", "PBEsol relaxation of a clean slab (8 atoms): 6 s on 16 vCPUs (AMD EPYC).", "PBEsol relaxation of whole layers, with the search for lower states, in the DFT code, 4 runs (9 to 11 atoms): 85 to 325 s each on 8 vCPUs (AMD EPYC).", "PBEsol relaxation of whole layers from a shifted start, with no symmetry, in the DFT code, 4 runs (9 to 11 atoms): 35 to 108 s each on 8 vCPUs (AMD EPYC).", "rev-vdW-DF2 relaxation of a bulk metal in the DFT code, 2 runs (1 atoms): 7 to 9 s each on 8 vCPUs (AMD EPYC).", "rev-vdW-DF2 relaxation of a clean slab (8 atoms): 6 s on 16 vCPUs (AMD EPYC).", "rev-vdW-DF2 relaxation of whole layers, with the search for lower states, in the DFT code, 4 runs (9 to 11 atoms): 89 to 246 s each on 8 vCPUs (AMD EPYC).", "rev-vdW-DF2 relaxation of whole layers from a shifted start, with no symmetry, in the DFT code, 4 runs (9 to 11 atoms): 36 to 153 s each on 8 vCPUs (AMD EPYC).", "RPBE relaxation of a bulk metal in the DFT code, 2 runs (1 atoms): 7 to 8 s each on 8 vCPUs (AMD EPYC).", "RPBE relaxation of a clean slab (8 atoms): 7 s on 16 vCPUs (AMD EPYC).", "RPBE relaxation of whole layers, with the search for lower states, in the DFT code, 4 runs (9 to 11 atoms): 59 to 382 s each on 8 vCPUs (AMD EPYC).", "RPBE relaxation of whole layers from a shifted start, with no symmetry, in the DFT code, 4 runs (9 to 11 atoms): 41 to 175 s each on 8 vCPUs (AMD EPYC).", "r²SCAN+rVV10 single point of a clean slab, with the search for lower states, in the DFT code (8 atoms): 102 s on 16 vCPUs (AMD EPYC).", "r²SCAN+rVV10 states of a free atom in the DFT code (1 atoms): 323 s on 8 vCPUs (AMD EPYC).", "PBEsol single point of a clean slab, with the search for lower states, in the DFT code (8 atoms): 35 s on 16 vCPUs (AMD EPYC).", "PBEsol states of a free atom in the DFT code (1 atoms): 16 s on 8 vCPUs (AMD EPYC).", "rev-vdW-DF2 single point of a clean slab, with the search for lower states, in the DFT code (8 atoms): 36 s on 16 vCPUs (AMD EPYC).", "rev-vdW-DF2 states of a free atom in the DFT code (1 atoms): 41 s on 8 vCPUs (AMD EPYC).", "RPBE single point of a clean slab, with the search for lower states, in the DFT code (8 atoms): 32 s on 16 vCPUs (AMD EPYC).", "RPBE states of a free atom in the DFT code (1 atoms): 24 s on 8 vCPUs (AMD EPYC)."]}